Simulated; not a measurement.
{"series": "Adsorption of RuCp2 on F-ended (0001) faces of semiconductors", "what_changes": "the compound", "about": "These values are gathered from the members' own records, and the series may have further members that aren't given here. A pair of members is compared in the methods that have both. The methods disagree on it if two put it in opposite orders, each by more than any stated margin, and it's otherwise too close to tell if one is within that margin. Signs are counted likewise. A percentage is null where the mean size is within the margin. Agreement between methods doesn't show that they're right.", "quantities": [{"quantity": "adsorption energy, in eV", "methods_and_checks": ["Plane-wave PAW DFT, with one adsorbate in a periodic slab's cell. A learned potential proposed the poses, r²SCAN+rVV10 relaxed the best, and the other functionals took its lowest structure, which they relaxed again on metals and left as it was elsewhere, so another form may be lower in them. Each value is for the lowest structure found in which the adsorbate stays whole, counted from the clean slab and the free adsorbate, and is negative for binding. A member that reacted in every start, or in effect in its lowest structure, is missing. Reactions weren't searched for and no barrier was calculated, so a member with no remark on a lower product may be only metastable too. Members can also differ in their cell, as each one's coverage shows, and unlike surfaces in their slab's thickness and in how fully they're ended."], "members": [{"member": "AlN(0001), with three F for every four top Al atoms", "note": "1.0 per nm²; C partly bonded to the surface's Al at 2.40 Å, with 6 Al–F bonds of the slab opened; its class is unchecked against measurements", "r²SCAN+rVV10": -1.93, "rev-vdW-DF2": -1.51, "RPBE-D3": -1.67, "HSE06-D3": -2.09, "ωB97M-V": -1.8}, {"member": "GaN(0001), with three F for every four top Ga atoms", "note": "1.0 per nm²; C bonded to the surface's Ga at 2.03 Å, with 5 Ga–F bonds of the slab opened; its class is unchecked against measurements", "r²SCAN+rVV10": -1.59, "rev-vdW-DF2": -1.3, "RPBE-D3": -1.49, "HSE06-D3": -1.72, "ωB97M-V": -1.43}, {"member": "fluorinated wurtzite ZnO(0001), with 5.6 bridging F per nm²", "note": "0.9 per nm²; C partly bonded to the surface's Zn at 2.56 Å, with 2 Zn–F bonds of the slab opened; its class is unchecked against measurements", "r²SCAN+rVV10": -1.31, "rev-vdW-DF2": -0.99, "RPBE-D3": -1.11, "HSE06-D3": -1.24, "ωB97M-V": -1.25}], "agreement": {"margin": 0.05, "all methods": {"on_each_member's_sign": {"agree": 3, "disagree": 0}, "on_each_pair's_order": {"agree": 3, "disagree": 0}}, "rev-vdW-DF2 against r²SCAN+rVV10": {"on_each_member's_sign": {"agree": 3, "disagree": 0}, "on_each_pair's_order": {"agree": 3, "disagree": 0}, "mean_difference": 0.343, "mean_absolute_difference_as_percent_of_the_mean_size": 21.3, "mean_absolute_difference_in_changes_between_members_as_percent_of_their_mean_size": 21.0}, "RPBE-D3 against r²SCAN+rVV10": {"on_each_member's_sign": {"agree": 3, "disagree": 0}, "on_each_pair's_order": {"agree": 3, "disagree": 0}, "mean_difference": 0.187, "mean_absolute_difference_as_percent_of_the_mean_size": 11.6, "mean_absolute_difference_in_changes_between_members_as_percent_of_their_mean_size": 25.8}, "HSE06-D3 against r²SCAN+rVV10": {"on_each_member's_sign": {"agree": 3, "disagree": 0}, "on_each_pair's_order": {"agree": 3, "disagree": 0}, "mean_difference": -0.0733, "mean_absolute_difference_as_percent_of_the_mean_size": 7.5, "mean_absolute_difference_in_changes_between_members_as_percent_of_their_mean_size": 37.1}, "ωB97M-V against r²SCAN+rVV10": {"on_each_member's_sign": {"agree": 3, "disagree": 0}, "on_each_pair's_order": {"agree": 3, "disagree": 0}, "mean_difference": 0.117, "mean_absolute_difference_as_percent_of_the_mean_size": 7.2, "mean_absolute_difference_in_changes_between_members_as_percent_of_their_mean_size": 16.1}}}]}